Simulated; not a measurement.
{"material": "F-43m CdS(100) on Pa-3 RuS₂(100)", "family": "junctions of semiconductors and insulators", "design": {"substrate": "RuS2", "film": "CdS F-43m", "fit": 1}, "method": "One abrupt interface between two stoichiometric slabs in vacuum, at 0 K, with the film strained to the substrate. Indices are on the axes of each space group's standard setting. Each crystal was relaxed beforehand in r²SCAN+rVV10 in VASP. The learned potential PET-MAD ranked its faces and endings, and with D3 chose the arrangement, and but for magnetic metals and some other magnets set the film's thinning and inner displacements and each slab's far face, which DFT holds as they are. r²SCAN+rVV10 in our DFT code (PAW, 480 eV, dipole correction) relaxed up to 6 Å on each side of the interface, and the same atoms of each slab alone, for up to three pairs of endings. The values are those of the pair with the highest work of separation less the cost of its two cuts, which is the potential's less what the bare slabs gain in DFT. Band edges are those of the unstrained bulk crystals in HSE06, plus any spin–orbit shift from r²SCAN in VASP, lined up by the atoms' potentials in each slab's middle, and followed to the interface along any field there.", "check_against_measurements": {"summary": "The valence offsets were compared with published measurements on 103 pairs, whatever face was measured, and the conduction offsets on 40, many of them derived from measured gaps. They were 0.91 and 0.93 eV off (root mean square). Half of the valence offsets were within 0.38 eV, but 19 missed by over 1 eV, and the worst by 3.9 eV. Sorted afterwards, those with a face that is said to be made neutral by a partly filled plane, or with a warning of a field, did no better than predicting no change, and those with a gap of over 6 eV were about 1.2 eV off. The work and the dipole are unchecked. About a fifth of the library was added after this comparison: most of its magnets, ordered alloys and semimetals, every crystal of over 24 atoms, and those with Pr, Nd or a noble gas.", "properties": {"valence offset": {"bar": "missed, with a mean error in a change of 0.92 eV, against a bar of 0.35 and 1.76 for predicting no change", "least_change_taken_as_resolved": "0.95 eV"}, "conduction offset": {"bar": "missed, with a mean error in a change of 0.70 eV, against a bar of 0.35 and 1.42 for predicting no change", "least_change_taken_as_resolved": "0.95 eV"}}}, "known_limit": "Our DFT code often warns that a k-mesh, which is shifted off Γ, lacks the crystal's symmetry. For 107 bulk crystals with that warning, the HSE06 gaps were within 0.1 eV of VASP's. Its effect on the slabs is untested.", "warnings": ["Nothing tests how far the two crystals would react in time, or whether this interface could be grown. Other faces, endings or oxygen contents can give very different values."], "caution": "Some of these results are doubtful; see the notes after them.", "substrate": {"formula": "RuS2", "space_group": "Pa-3", "lattice_lengths_A": [5.618, 5.618, 5.618], "face": "(100)", "cells_in_the_ending": 1, "outer_planes_before_relaxing": "S₂, Ru₂ at 0.6 Å, S₂ at 1.3 Å, S₂ at 2.8 Å", "on_the_relaxed_bare_face": "each element's outermost atom lies at a depth of 0.0 Å for S and 0.7 Å for Ru", "hse06_gap_eV": 1.75, "r2scan_rvv10_gap_without_spin_orbit_coupling_eV": 0.89, "spin_orbit_coupling_included": true, "bare_ionisation_energy_eV": 6.11, "bare_electron_affinity_eV": 4.36}, "film": {"formula": "CdS", "space_group": "F-43m", "lattice_lengths_A": [5.862, 5.862, 5.862], "face": "(100)", "cells_in_the_ending": 2, "outer_planes_before_relaxing": "Cd, S₂ at 1.5 Å, Cd₂ at 2.9 Å", "on_the_relaxed_bare_face": "each element's outermost atom lies at a depth of 0.0 Å for Cd and 0.3 Å for S", "note": "The lattice lengths are the unstrained crystal's, and the bare levels the strained film's.", "hse06_gap_eV": 2.11, "r2scan_rvv10_gap_without_spin_orbit_coupling_eV": 1.5, "spin_orbit_coupling_included": true, "bare_ionisation_energy_eV": 6.04, "bare_electron_affinity_eV": 3.93}, "fit": "2 cells of CdS(100) on 1 of RuS₂(100), with [001] along [010], in 31.6 Å² and 80 atoms; the film is strained by −4.2% and −4.2% in the plane and +6.1% along its normal", "values": {"valence_offset_eV": -0.88, "conduction_offset_eV": -0.52, "work_of_separation_J_per_m2": 1.02, "shortest_distance_across_A": 2.6, "interface_dipole_eV": -0.95, "alignment": "staggered (type II), with the lower conduction edge in CdS and the higher valence edge in RuS₂"}, "standard_errors": {}, "definitions": {"valence_offset_eV": "The film's valence edge less the substrate's.", "conduction_offset_eV": "The film's conduction edge less the substrate's.", "work_of_separation_J_per_m2": "The energy to part the interface into two relaxed slabs, with the film still strained.", "shortest_distance_across_A": "The shortest distance between an atom of the substrate and one of the film.", "interface_dipole_eV": "How far joining raises the film's levels against the substrate's, from where a common vacuum level puts them."}, "search": ["the learned potential PET-MAD, with D3's dispersion, relaxed 32 placings of 2 pairs of endings, and has a work of separation of 0.91 J/m² for this one", "RuS₂ ends, before relaxing and in one cell of its face, in S₂, Ru₂ at 0.6 Å, S₂ at 1.3 Å, S₂ at 2.8 Å", "CdS(100) is made neutral by a partly filled outer plane, and ends, before relaxing and in 2 cells of its face, in Cd, S₂ at 1.5 Å, Cd₂ at 2.9 Å"], "other_endings": ["in the same DFT with CdS ending in S, Cd₂ at 1.5 Å, S₂ at 2.9 Å, which ranks 0.15 J/m² behind: valence offset +0.14 eV, conduction offset +0.50 eV, dipole +1.83 eV and work of separation 1.15 J/m², with a bare ionisation energy of 7.80 eV for CdS and S–Ru nearest across (its joined cell's furthest atom, of S, moved 1.35 Å; less sure, for a rearranged joined cell)"], "bonding": "shortest distance across 2.60 Å (Cd–S, the film's atom first); contacts within 1.17 times their covalent radii and 0.7 Å of both atoms' shortest: Cd–S 6.3 per nm² at 2.60–2.73 Å, S–Ru 6.3 per nm² at 2.60–2.66 Å, Cd–Ru 3.2 per nm² at 3.23 Å", "structure": {"cell_A": [[5.618, 0.0, 0.0], [0.0, 5.618, 0.0], [0.0, 0.0, 60.48]], "symbols": "S S Ru Ru S S S S Ru Ru S S S S Ru Ru S S S S Ru Ru S S S S Ru Ru S S S S Ru Ru S S S S Ru Ru S S S S Ru Ru S S Cd S S Cd Cd S S Cd Cd S S Cd Cd S S Cd Cd S S Cd Cd S S Cd Cd S S Cd Cd S S Cd", "substrate_atoms": 48, "positions_from_the_learned_potential_A": [[3.44, 3.38, 7.78], [4.99, 0.56, 7.78], [5.59, 2.7, 8.48], [2.85, 5.5, 8.48], [2.18, 2.1, 8.98], [0.63, 4.91, 8.99], [3.43, 4.97, 10.55], [5.0, 2.16, 10.55], [5.61, 5.61, 11.19], [2.82, 2.8, 11.19], [2.17, 0.63, 11.83], [0.64, 3.44, 11.83], [3.44, 3.44, 13.38], [4.99, 0.63, 13.38], [0.0, 2.81, 14.0], [2.81, 0.0, 14.0], [2.18, 2.18, 14.63], [0.63, 4.99, 14.63], [3.44, 4.99, 16.19], [4.99, 2.18, 16.19], [0.0, 0.0, 16.81], [2.81, 2.81, 16.81], [2.18, 0.63, 17.44], [0.63, 3.44, 17.44], [3.44, 3.44, 18.99], [4.99, 0.63, 18.99], [0.0, 2.81, 19.62], [2.81, 0.0, 19.62], [2.18, 2.18, 20.25], [0.63, 4.99, 20.25], [3.44, 4.99, 21.8], [4.99, 2.18, 21.8], [0.0, 0.0, 22.43], [2.81, 2.81, 22.43], [2.18, 0.63, 23.06], [0.63, 3.44, 23.06], [3.44, 3.44, 24.61], [4.98, 0.63, 24.61], [0.0, 2.81, 25.24], [2.8, 5.61, 25.24], [2.18, 2.18, 25.88], [0.62, 4.98, 25.88], [3.46, 4.94, 27.44], [4.97, 2.14, 27.43], [0.04, 5.57, 27.98], [2.78, 2.75, 28.01], [2.19, 0.62, 28.56], [0.61, 3.41, 28.59], [4.17, 1.75, 52.7], [0.19, 3.38, 52.43], [2.54, 0.11, 52.43], [4.16, 4.55, 50.85], [1.36, 1.74, 50.85], [5.57, 0.34, 49.28], [2.77, 3.13, 49.28], [4.17, 1.73, 47.74], [1.36, 4.54, 47.74], [5.57, 3.14, 46.19], [2.76, 0.33, 46.19], [4.17, 4.54, 44.63], [1.36, 1.73, 44.63], [5.57, 0.33, 43.08], [2.76, 3.14, 43.08], [4.17, 1.73, 41.52], [1.36, 4.54, 41.52], [5.57, 3.14, 39.97], [2.76, 0.33, 39.97], [4.17, 4.54, 38.41], [1.36, 1.73, 38.41], [5.57, 0.33, 36.86], [2.76, 3.14, 36.86], [4.17, 1.73, 35.3], [1.36, 4.54, 35.3], [0.01, 3.11, 33.76], [2.71, 0.36, 33.7], [4.33, 4.62, 32.3], [1.42, 1.9, 32.1], [5.3, 0.61, 30.64], [3.18, 3.0, 30.63], [1.66, 4.84, 30.71]], "relaxed_positions_A": [[3.44, 3.38, 7.78], [4.99, 0.56, 7.78], [5.59, 2.7, 8.48], [2.85, 5.5, 8.48], [2.18, 2.1, 8.98], [0.63, 4.91, 8.99], [3.43, 4.97, 10.55], [5.0, 2.16, 10.55], [5.61, 5.61, 11.19], [2.82, 2.8, 11.19], [2.17, 0.63, 11.83], [0.64, 3.44, 11.83], [3.44, 3.44, 13.38], [4.99, 0.63, 13.38], [0.0, 2.81, 14.0], [2.81, 0.0, 14.0], [2.18, 2.18, 14.63], [0.63, 4.99, 14.63], [3.44, 4.99, 16.19], [4.99, 2.18, 16.19], [0.0, 0.0, 16.81], [2.81, 2.81, 16.81], [2.18, 0.63, 17.44], [0.63, 3.44, 17.44], [3.44, 3.44, 18.99], [4.99, 0.63, 18.99], [0.0, 2.81, 19.62], [2.81, 0.0, 19.62], [2.18, 2.18, 20.25], [0.63, 4.99, 20.25], [3.44, 4.99, 21.8], [4.99, 2.18, 21.8], [0.0, 0.0, 22.43], [2.81, 2.81, 22.43], [2.18, 0.63, 23.06], [0.63, 3.44, 23.06], [3.44, 3.44, 24.6], [4.98, 0.63, 24.6], [-0.01, 2.81, 25.24], [2.81, 5.61, 25.24], [2.18, 2.18, 25.88], [0.62, 4.98, 25.88], [3.45, 4.95, 27.43], [4.97, 2.14, 27.43], [0.03, 5.56, 28.0], [2.79, 2.75, 28.02], [2.19, 0.62, 28.55], [0.61, 3.39, 28.61], [4.2, 1.74, 52.63], [0.22, 3.38, 52.36], [2.57, 0.11, 52.37], [4.19, 4.55, 50.78], [1.39, 1.73, 50.78], [5.59, 0.34, 49.22], [2.8, 3.13, 49.22], [4.2, 1.73, 47.67], [1.39, 4.54, 47.67], [5.6, 3.14, 46.12], [2.79, 0.33, 46.12], [4.2, 4.54, 44.56], [1.39, 1.73, 44.56], [5.6, 0.33, 43.01], [2.79, 3.14, 43.01], [4.2, 1.73, 41.45], [1.39, 4.54, 41.45], [5.6, 3.14, 39.9], [2.79, 0.33, 39.9], [4.2, 4.54, 38.34], [1.39, 1.73, 38.34], [5.6, 0.33, 36.79], [2.79, 3.14, 36.79], [4.2, 1.73, 35.23], [1.39, 4.54, 35.23], [0.04, 3.1, 33.71], [2.73, 0.36, 33.65], [4.33, 4.6, 32.23], [1.41, 1.88, 31.97], [5.29, 0.58, 30.56], [3.23, 2.96, 30.58], [1.69, 4.82, 30.67]], "largest_force_eV_per_A": 0.022}, "notes_on_the_results": {"warnings": ["CdS's bare levels, and so the dipole, are those of its partly filled plane, and may be far from a real surface's. So may the line-up, where the crystals hardly bond.", "The joined cell has rearranged, moving an atom of Cd in CdS by 1.7 Å, and another search could end elsewhere.", "Alone, the slab of CdS has rearranged, moving an atom of Cd by 1.3 Å, much as in the joined cell. Its bare levels are that slab's, and the work is measured against it."]}, "run_times": ["structure search with the learned potential PET-MAD and D3 (80 atoms): 164 s on 16 vCPUs (AMD EPYC).", "r²SCAN+rVV10 potentials and edges of a bulk crystal in our DFT code, 2 runs (2 to 12 atoms): 5 to 13 s each on 16 vCPUs (AMD EPYC, Intel Xeon).", "HSE06 band edges of a bulk crystal in our DFT code, 2 runs (2 to 12 atoms): 7 to 9 s each on 16 vCPUs (AMD EPYC, Intel Xeon).", "r²SCAN+rVV10 relaxation of a slab in our DFT code, 5 runs (32 to 80 atoms): 20 to 1,086 s each on 16 vCPUs (AMD EPYC, Intel Xeon).", "r²SCAN+rVV10 single point of a slab in our DFT code, 5 runs (32 to 80 atoms): 15 to 75 s each on 16 vCPUs (AMD EPYC, Intel Xeon)."]}